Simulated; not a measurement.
{"formula": "Cs3CmSb2O6", "space_group": "P-3m1", "property": "Bader charges", "method": {"name": "r²SCAN, with Bader's analysis of the density", "program": "our DFT code", "known_error": "In our tests on over 100 crystals, our DFT code's and VASP's mean charges of an element differed by 0.01 e in the median, and by about 0.3 e at most, in perchlorates, where our DFT code's match a calculation with all the electrons."}, "notes": ["A Bader charge is not an oxidation state: in a salt it's usually smaller, and in an alloy it also counts how the atoms share the space.", "Our own script averages the atoms' charges, and gives any maximum of the density on a bond between two like atoms of a non-metal or metalloid to those atoms.", "The values leave out spin–orbit coupling.", "The remaining notes are on the crystal's structure and ground state.", "Nearly all the compounds of Cm from which the hull is built are copies of like elements' compounds, so a missing competing phase is likelier than usual.", "The gap in r²SCAN is typically 20 to 30% too narrow, by our tests.", "With spin–orbit coupling a gap in r²SCAN is usually too narrow, so it needn't be nearer the real one than the gap without.", "r²SCAN can choose the wrong magnetic order, or give one to a crystal that really has none."], "values": {"mean_charges_e": {"Cs": 0.82, "Cm": 2.19, "Sb": 1.7, "O": -1.34}, "mean_basin_volumes_Å3": {"Cs": 34.4, "Cm": 17.5, "Sb": 28.4, "O": 16.3}}, "structure": {"cell": {"a": 6.336, "c": 7.919}, "sites": [["Cs", "1a", 0, 0, 0], ["Cs", "2d", "1/3", "2/3", 0.3294], ["Cm", "1b", 0, 0, 0.5], ["Sb", "2d", "1/3", "2/3", 0.7863], ["O", "6i", 0.1762, 0.8238, 0.6727]], "relaxed_in": "r²SCAN", "starting_structure": "a guess, made by putting other elements into another crystal's structure, with its cell estimated from like compounds, by learned potentials and a fit to DFT's volumes"}, "ground_state": {"method": "r²SCAN", "program": "our DFT code", "energy_above_hull_meV_per_atom": 0, "magnetic_order": "antiferromagnetic"}, "run_times": {"this_property": ["Our DFT code, r²SCAN single point with Bader charges (24 atoms, 72 k-points, spin-polarised): 59 s on 16 vCPUs (Intel Xeon)."]}}